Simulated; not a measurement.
{"material": "P4/nmm ZrSiS(001) on P3₂21 SiO₂(01-11)", "family": "metals on semiconductors and insulators", "design": {"substrate": "SiO2", "film": "ZrSiS", "fit": 1}, "method": "One abrupt interface between two stoichiometric slabs in vacuum, at 0 K, with the film strained to the substrate. Indices are on the axes of each space group's standard setting. Each crystal was relaxed beforehand in r²SCAN+rVV10 in VASP. The learned potential PET-MAD ranked its faces and endings, and with D3 chose the arrangement, and but for magnetic metals and some other magnets set the film's thinning and inner displacements and each slab's far face, which DFT holds as they are. r²SCAN+rVV10 in our DFT code (PAW, 480 eV, dipole correction) relaxed up to 6 Å on each side of the interface, and the same atoms of each slab alone, for up to three pairs of endings. The values are those of the pair with the highest work of separation less the cost of its two cuts, which is the potential's less what the bare slabs gain in DFT. That pair's bare substrate is then looked up in a table, made once beforehand, of the slabs that this library's calculations relaxed for the same cut of that face. The lowest in the same cell and on the same k-mesh is taken, unless one on another mesh, or in a smaller cell that tiles this one, is clearly lower. Any with more paired anions is passed over. The table's slab is run as it stands, in this cell and on this k-mesh, and here it's 0.33 J/m² lower than the search's own. So the work of separation, the substrate's bare levels and the dipole are that slab's. The bare film is the search's own, and may not be its lowest. The film is then joined to that slab again, as it is wherever under 0.5 J/m² of work is left. On that build the new cell ends 0.10 J/m² above the first, so the first is reported, with none of its values from that build. The field that carries the joined cell's band edges to the interface is still fitted with the search's own slab. Band edges are those of the unstrained bulk crystals in HSE06, plus any spin–orbit shift, lined up by the atoms' potentials in each slab's middle, and followed to the interface along any field there.", "check_against_measurements": {"summary": "The barriers were compared with published measurements on 249 pairs, whatever face was measured and with a pair's two barriers related by its measured gap, and were 0.45 eV off for electrons and 0.53 for holes (root mean square), with the largest misses on wide gaps. Their differences between two substrates under one metal beat predicting none, though for electrons only narrowly without the gaps of over 5 eV, but those between two metals on one substrate didn't: they were 0.44 eV off against 0.38, though 70% of those measured at 0.2 eV or more had the right sign. The works were compared with those of 62 pairs, mostly from liquid drops on ceramics or glass and then raised by 28% (the median by which the solid metals' calculated surface energies exceed their liquids' measured surface tensions), and were 0.76 J/m² too high on average, most of all on nitrides, SiC and diamond, and their differences were worse than predicting none (1.04 against 0.54 J/m²). The dipole is unchecked. Where two metals' barriers were calculated to differ by 0.65 eV or more, the measured difference was typically a third of that, so a ranking of metals is the calculation's, and may not hold in real contacts. The 25 electron barriers that were calculated at 0.6 eV or less, with 1.5 eV or more for holes, were 0.5 eV too low on average. About a fifth of the library was added after this comparison: most of its magnets, ordered alloys and semimetals, every crystal of over 24 atoms, and those with Pr, Nd or a noble gas. Eleven electron barriers with those metals, seven of them Cr's, were then 0.77 eV off, or 0.43 without Cr on BN, which was 2.2 eV too low. Three more were stopped unfinished.", "properties": {"electron barrier": {"bar": "missed, with an error in a change of substrate of 0.63 eV, against a bar of 0.40 and 1.31 for predicting no change", "least_change_taken_as_resolved": "0.65 eV"}, "hole barrier": {"bar": "missed, with an error in a change of substrate of 0.80 eV, against a bar of 0.40 and 1.71 for predicting no change", "least_change_taken_as_resolved": "0.8 eV"}}, "failed": {"a barrier's change between two metals on one substrate": "an error of 0.44 eV, against a bar of 0.40 and 0.38 for predicting no change", "work of separation": "an error in a change of 1.04 J/m², against a bar of 0.45 and 0.54 for predicting no change"}}, "known_limit": "Against measurements of liquid metals on crystals with a gap, this method's works of separation did worse than predicting no change. They are those of ideal, clean faces, and can be many times the measured ones, above all on diamond, SiC and nitrides.", "warnings": ["Nothing tests how far the two crystals would react in time, or whether this interface could be grown. Other faces, endings or oxygen contents can give very different values."], "caution": "Some of these results are doubtful; see the notes after them.", "substrate": {"formula": "SiO2", "space_group": "P3_221", "lattice_lengths_A": [4.874, 4.874, 5.383], "face": "(01-11)", "cells_in_the_ending": 1, "outer_planes_before_relaxing": "O, SiO at 0.9 Å, SiO₂ at 1.3 Å, SiO at 1.7 Å", "on_the_relaxed_bare_face": "each element's outermost atom lies at a depth of 0.0 Å for O and 0.9 Å for Si", "hse06_gap_eV": 7.86, "r2scan_rvv10_gap_without_spin_orbit_coupling_eV": 6.59, "spin_orbit_coupling_included": false, "bare_ionisation_energy_eV": 9.22, "bare_electron_affinity_eV": 1.36}, "film": {"formula": "ZrSiS", "space_group": "P4/nmm", "lattice_lengths_A": [3.544, 3.544, 8.116], "face": "(001)", "cells_in_the_ending": 1, "outer_planes_before_relaxing": "S, Zr at 0.9 Å", "on_the_relaxed_bare_face": "each element's outermost atom lies at a depth of 0.0 Å for S, 1.0 Å for Zr and 3.1 Å for Si", "note": "The lattice lengths are the unstrained crystal's, and the bare levels the strained film's.", "bare_work_function_eV": 4.9}, "fit": "8 cells of ZrSiS(001) on 3 of SiO₂(01-11), with [1-10] along [10-1-1], in 100.0 Å² and 258 atoms; the film is strained by +3.1% and −3.5% in the plane and +0.4% along its normal", "values": {"electron_barrier_eV": 3.26, "hole_barrier_eV": 4.61, "work_of_separation_J_per_m2": 0.37, "shortest_distance_across_A": 2.1, "interface_dipole_eV": 0.29}, "standard_errors": {"electron_barrier_eV": 0.12, "hole_barrier_eV": 0.12, "interface_dipole_eV": 0.12}, "definitions": {"electron_barrier_eV": "The substrate's conduction edge less the Fermi level.", "hole_barrier_eV": "The Fermi level less the substrate's valence edge.", "work_of_separation_J_per_m2": "The energy to part the interface into two relaxed slabs, with the film still strained.", "shortest_distance_across_A": "The shortest distance between an atom of the substrate and one of the film.", "interface_dipole_eV": "How far joining raises the film's levels against the substrate's, from where a common vacuum level puts them.", "standard_errors": "Rough allowances for tied endings, a field in a slab, charge in r²SCAN's bands or a semimetal's gap on the k-mesh. They aren't statistical, and leave out the method's own error."}, "search": ["the learned potential PET-MAD, with D3's dispersion, relaxed 32 placings, and has a work of separation of 0.63 J/m² for this one, against its own bare slabs", "SiO₂ ends, before relaxing and in one cell of its face, in O, SiO at 0.9 Å, SiO₂ at 1.3 Å, SiO at 1.7 Å", "ZrSiS ends, before relaxing and in one cell of its face, in S, Zr at 0.9 Å"], "other_endings": [], "bonding": "shortest distance across 2.10 Å (Zr–O, the film's atom first); contacts within 1.17 times their covalent radii and 0.7 Å of both atoms' shortest: Zr–O 3.0 per nm² at 2.10–2.81 Å, S–Si 2.0 per nm² at 2.19–2.21 Å", "structure": {"cell_A": [[7.311, 6.84, 0.0], [-7.311, 6.84, 0.0], [0.0, 0.0, 48.0]], "symbols": "O Si O O Si O O Si O O Si O O Si O O Si O O Si O O Si O O Si O O Si O O Si O O Si O O Si O O Si O O Si O O Si O O Si O O Si O O Si O O Si O O Si O O Si O O Si O O Si O O Si O O Si O O Si O O Si O O Si O O Si O O Si O O Si O O Si O O Si O O Si O O Si O O Si O O Si O O Si O O Si O O Si O O Si O O Si O O Si O O Si O O Si O O Si O O Si O O Si O O Si O O Si O O Si O O Si O O Si O S Zr Si Si Zr S S Zr Si Si Zr S S Zr Si Si Zr S S Zr Si Si Zr S S Zr Si Si Zr S S Zr Si Si Zr S S Zr Si Si Zr S S Zr Si Si Zr S S Zr Si Si Zr S S Zr Si Si Zr S S Zr Si Si Zr S S Zr Si Si Zr S S Zr Si Si Zr S S Zr Si Si Zr S S Zr Si Si Zr S S Zr Si Si Zr S", "substrate_atoms": 162, "positions_from_the_learned_potential_A": [[1.11, 12.32, 6.61], [1.37, 7.4, 8.58], [-0.63, 10.31, 7.41], [2.32, 8.46, 7.88], [0.29, 11.66, 7.73], [-0.13, 7.83, 8.42], [-3.23, 5.86, 8.52], [-1.13, 9.11, 8.3], [1.14, 11.15, 9.08], [-1.34, 9.55, 9.86], [1.16, 11.54, 10.62], [1.71, 7.68, 10.53], [-5.16, 5.97, 10.9], [2.61, 9.08, 11.05], [-0.26, 11.98, 11.25], [1.58, 10.23, 11.48], [-3.71, 6.33, 11.47], [-1.33, 8.76, 12.3], [-3.77, 6.65, 13.05], [-1.31, 9.02, 13.9], [1.67, 11.96, 14.05], [-0.35, 10.28, 14.22], [-4.7, 6.4, 14.34], [2.09, 9.36, 14.45], [-0.76, 7.69, 14.62], [1.13, 10.62, 14.77], [-3.77, 6.16, 15.63], [1.11, 10.88, 16.37], [-3.74, 6.42, 17.22], [-0.76, 9.35, 17.37], [2.09, 7.68, 17.54], [0.17, 10.64, 17.66], [-5.22, 6.76, 17.77], [-3.2, 5.08, 17.94], [-1.31, 8.02, 18.09], [1.11, 10.39, 18.95], [-1.33, 8.28, 19.69], [1.1, 10.64, 20.54], [-3.27, 6.72, 20.83], [-5.22, 5.01, 20.93], [2.63, 8.08, 21.0], [-0.38, 10.99, 21.06], [1.57, 9.27, 21.23], [-3.75, 5.33, 21.52], [-1.33, 7.66, 22.23], [-3.81, 5.38, 23.16], [-1.29, 7.86, 23.81], [1.25, 11.0, 23.75], [-0.37, 9.13, 24.12], [-4.97, 5.25, 24.29], [2.2, 8.62, 24.66], [-5.57, 6.72, 24.48], [0.99, 9.72, 24.7], [-4.76, 4.7, 25.77], [3.54, 5.48, 6.61], [-3.5, 7.4, 8.58], [1.81, 3.47, 7.41], [-2.55, 8.46, 7.88], [2.73, 4.82, 7.73], [-5.01, 7.83, 8.42], [-0.79, 12.7, 8.52], [1.31, 2.27, 8.3], [3.58, 4.31, 9.08], [1.1, 2.71, 9.86], [3.59, 4.7, 10.62], [-3.16, 7.68, 10.53], [4.59, 5.97, 10.9], [-2.26, 9.08, 11.05], [2.18, 5.14, 11.25], [-3.29, 10.23, 11.48], [6.03, 6.33, 11.47], [1.11, 1.92, 12.3], [5.98, 6.65, 13.05], [1.13, 2.18, 13.9], [4.11, 5.11, 14.05], [2.09, 3.44, 14.22], [5.05, 6.4, 14.34], [-2.78, 9.36, 14.45], [-5.64, 7.69, 14.62], [3.57, 3.78, 14.77], [5.98, 6.16, 15.63], [3.54, 4.04, 16.37], [6.01, 6.42, 17.22], [1.67, 2.51, 17.37], [-2.78, 7.68, 17.54], [2.61, 3.8, 17.66], [4.53, 6.76, 17.77], [-0.76, 11.92, 17.94], [1.13, 1.18, 18.09], [3.54, 3.55, 18.95], [1.11, 1.44, 19.69], [3.59, 3.8, 20.54], [6.54, 6.76, 20.79], [4.51, 5.08, 20.91], [-2.28, 7.99, 20.96], [2.11, 4.08, 21.09], [-3.15, 9.31, 21.27], [-1.31, 12.24, 21.46], [-6.07, 7.85, 22.18], [-1.32, 12.44, 23.07], [1.21, 1.19, 23.76], [4.05, 4.09, 23.93], [2.11, 2.43, 24.29], [4.98, 5.39, 24.31], [-2.76, 8.29, 24.39], [4.06, 6.72, 24.42], [-3.68, 9.58, 24.67], [-1.63, 11.85, 25.7], [-1.33, 5.48, 6.61], [6.24, 7.4, 8.58], [-3.07, 3.47, 7.41], [-0.11, 1.62, 7.88], [-2.14, 4.82, 7.73], [4.74, 7.83, 8.42], [1.65, 5.86, 8.52], [3.75, 9.11, 8.3], [-1.29, 4.31, 9.08], [3.54, 9.55, 9.86], [-1.28, 4.7, 10.62], [-0.72, 0.84, 10.53], [-0.29, 5.97, 10.9], [0.17, 2.24, 11.05], [-2.69, 5.14, 11.25], [-0.86, 3.39, 11.48], [1.16, 6.33, 11.47], [3.54, 8.76, 12.3], [1.11, 6.65, 13.05], [3.57, 9.02, 13.9], [-0.76, 5.11, 14.05], [-2.78, 3.44, 14.22], [0.17, 6.4, 14.34], [-0.35, 2.52, 14.45], [4.11, 7.69, 14.62], [-1.31, 3.78, 14.77], [1.11, 6.16, 15.63], [-1.33, 4.04, 16.37], [1.13, 6.42, 17.22], [4.11, 9.35, 17.37], [-0.35, 0.84, 17.54], [-2.26, 3.8, 17.66], [-0.35, 6.76, 17.77], [1.67, 5.08, 17.94], [3.57, 8.02, 18.09], [-1.33, 3.55, 18.95], [3.54, 8.28, 19.69], [-1.26, 3.84, 20.54], [1.81, 6.71, 20.77], [-0.29, 5.08, 20.88], [0.18, 1.21, 20.97], [-2.73, 4.15, 21.12], [-0.73, 2.5, 21.28], [1.2, 5.38, 21.44], [3.54, 8.12, 22.34], [1.25, 5.64, 23.03], [3.62, 8.18, 23.95], [-0.58, 4.1, 24.1], [-2.61, 2.46, 24.48], [0.44, 5.36, 24.39], [-0.3, 1.44, 24.27], [-0.66, 6.57, 24.54], [-1.06, 2.75, 24.77], [1.45, 5.08, 25.6], [-5.36, 8.3, 41.39], [-3.53, 10.01, 40.43], [1.95, 3.17, 38.28], [-3.53, 8.3, 38.26], [-5.36, 8.3, 36.11], [-3.53, 10.01, 35.22], [-5.36, 8.3, 33.23], [-3.53, 10.01, 32.34], [1.94, 3.2, 30.1], [-3.54, 8.32, 30.16], [-5.37, 8.25, 28.02], [-3.63, 9.92, 26.85], [-1.7, 11.72, 41.39], [0.12, 13.43, 40.43], [5.61, 6.59, 38.28], [0.12, 11.72, 38.26], [-1.7, 11.72, 36.11], [0.13, 13.43, 35.22], [-1.7, 11.72, 33.23], [0.13, 13.43, 32.34], [5.62, 6.52, 30.22], [0.15, 11.71, 30.11], [-1.65, 11.77, 27.75], [0.2, 13.49, 27.12], [1.95, 11.72, 41.39], [-3.53, 6.59, 40.43], [-5.36, 6.59, 38.28], [-3.53, 4.88, 38.26], [1.95, 11.72, 36.11], [-3.53, 6.59, 35.22], [1.95, 11.72, 33.23], [-3.53, 6.59, 32.34], [-5.34, 6.58, 30.18], [-3.53, 4.88, 30.18], [-5.21, 4.89, 27.84], [-3.42, 6.68, 27.13], [-1.7, 4.88, 41.39], [0.12, 6.59, 40.43], [-1.71, 6.59, 38.28], [0.12, 4.88, 38.26], [-1.7, 4.88, 36.11], [0.13, 6.59, 35.22], [-1.7, 4.88, 33.23], [0.13, 6.59, 32.34], [-1.71, 6.62, 30.22], [0.12, 4.87, 30.13], [-1.76, 4.9, 28.09], [0.01, 6.71, 27.28], [-1.7, 8.3, 41.39], [0.12, 10.01, 40.43], [-1.71, 10.01, 38.28], [0.12, 8.3, 38.26], [-1.7, 8.3, 36.11], [0.13, 10.01, 35.22], [-1.7, 8.3, 33.23], [0.13, 10.01, 32.34], [-1.7, 10.06, 30.14], [0.12, 8.32, 30.18], [-1.71, 8.33, 28.06], [0.35, 9.93, 26.85], [1.95, 8.3, 41.39], [3.78, 10.01, 40.43], [1.95, 10.01, 38.28], [3.78, 8.3, 38.26], [1.95, 8.3, 36.11], [3.78, 10.01, 35.22], [1.95, 8.3, 33.23], [3.78, 10.01, 32.34], [1.96, 10.03, 30.18], [3.78, 8.28, 30.23], [2.0, 8.27, 28.1], [3.9, 9.88, 27.29], [5.61, 8.3, 41.39], [0.12, 3.17, 40.43], [-1.71, 3.17, 38.28], [0.12, 1.46, 38.26], [5.61, 8.3, 36.11], [0.13, 3.17, 35.22], [5.61, 8.3, 33.23], [0.13, 3.17, 32.34], [-1.7, 3.15, 30.22], [0.14, 1.45, 30.18], [5.58, 8.2, 28.14], [-0.25, 3.05, 26.86], [1.95, 4.88, 41.39], [3.78, 6.59, 40.43], [1.95, 6.59, 38.28], [3.78, 4.88, 38.26], [1.95, 4.88, 36.11], [3.78, 6.59, 35.22], [1.95, 4.88, 33.23], [3.78, 6.59, 32.34], [1.94, 6.55, 30.19], [3.77, 4.86, 30.1], [1.81, 4.95, 27.69], [3.73, 6.62, 27.22]], "relaxed_positions_A": [[1.11, 12.32, 6.61], [1.37, 7.4, 8.58], [-0.63, 10.31, 7.41], [2.32, 8.46, 7.88], [0.29, 11.66, 7.73], [-0.13, 7.83, 8.42], [-3.23, 5.86, 8.52], [-1.13, 9.11, 8.3], [1.14, 11.15, 9.08], [-1.34, 9.55, 9.86], [1.16, 11.54, 10.62], [1.71, 7.68, 10.53], [-5.16, 5.97, 10.9], [2.61, 9.08, 11.05], [-0.26, 11.98, 11.25], [1.58, 10.23, 11.48], [-3.71, 6.33, 11.47], [-1.33, 8.76, 12.3], [-3.77, 6.65, 13.05], [-1.31, 9.02, 13.9], [1.67, 11.96, 14.05], [-0.35, 10.28, 14.22], [-4.7, 6.4, 14.34], [2.09, 9.36, 14.45], [-0.76, 7.69, 14.62], [1.13, 10.62, 14.77], [-3.77, 6.16, 15.63], [1.11, 10.88, 16.37], [-3.74, 6.42, 17.22], [-0.76, 9.35, 17.37], [2.09, 7.68, 17.54], [0.17, 10.64, 17.66], [-5.22, 6.76, 17.77], [-3.2, 5.08, 17.94], [-1.31, 8.02, 18.09], [1.11, 10.39, 18.95], [-1.33, 8.28, 19.69], [1.15, 10.66, 20.55], [-3.13, 6.74, 20.87], [-5.13, 5.05, 20.8], [2.65, 8.06, 21.01], [-0.36, 11.03, 21.0], [1.6, 9.26, 21.18], [-3.7, 5.37, 21.49], [-1.23, 7.91, 22.31], [-3.81, 5.5, 23.13], [-1.16, 8.06, 23.91], [1.35, 10.95, 23.12], [-0.28, 9.36, 24.31], [-5.14, 5.21, 24.02], [2.18, 8.57, 24.37], [-5.77, 6.59, 24.46], [1.23, 9.87, 24.37], [-5.37, 4.22, 25.35], [3.54, 5.48, 6.61], [-3.5, 7.4, 8.58], [1.81, 3.47, 7.41], [-2.55, 8.46, 7.88], [2.73, 4.82, 7.73], [-5.01, 7.83, 8.42], [-0.79, 12.7, 8.52], [1.31, 2.27, 8.3], [3.58, 4.31, 9.08], [1.1, 2.71, 9.86], [3.59, 4.7, 10.62], [-3.16, 7.68, 10.53], [4.59, 5.97, 10.9], [-2.26, 9.08, 11.05], [2.18, 5.14, 11.25], [-3.29, 10.23, 11.48], [6.03, 6.33, 11.47], [1.11, 1.92, 12.3], [5.98, 6.65, 13.05], [1.13, 2.18, 13.9], [4.11, 5.11, 14.05], [2.09, 3.44, 14.22], [5.05, 6.4, 14.34], [-2.78, 9.36, 14.45], [-5.64, 7.69, 14.62], [3.57, 3.78, 14.77], [5.98, 6.16, 15.63], [3.54, 4.04, 16.37], [6.01, 6.42, 17.22], [1.67, 2.51, 17.37], [-2.78, 7.68, 17.54], [2.61, 3.8, 17.66], [4.53, 6.76, 17.77], [-0.76, 11.92, 17.94], [1.13, 1.18, 18.09], [3.54, 3.55, 18.95], [1.11, 1.44, 19.69], [3.59, 3.81, 20.55], [6.54, 6.78, 20.85], [4.52, 5.09, 20.91], [-2.2, 8.05, 21.03], [2.1, 4.08, 21.07], [-3.16, 9.33, 21.27], [-1.31, 12.23, 21.5], [-6.05, 7.84, 22.2], [-1.32, 12.33, 23.11], [1.17, 1.16, 23.8], [3.97, 4.09, 23.98], [2.15, 2.3, 24.34], [4.95, 5.34, 24.37], [-2.63, 8.38, 24.53], [4.1, 6.72, 24.41], [-3.68, 9.59, 24.79], [-1.76, 11.81, 25.79], [-1.33, 5.48, 6.61], [6.24, 7.4, 8.58], [-3.07, 3.47, 7.41], [-0.11, 1.62, 7.88], [-2.14, 4.82, 7.73], [4.74, 7.83, 8.42], [1.65, 5.86, 8.52], [3.75, 9.11, 8.3], [-1.29, 4.31, 9.08], [3.54, 9.55, 9.86], [-1.28, 4.7, 10.62], [-0.72, 0.84, 10.53], [-0.29, 5.97, 10.9], [0.17, 2.24, 11.05], [-2.69, 5.14, 11.25], [-0.86, 3.39, 11.48], [1.16, 6.33, 11.47], [3.54, 8.76, 12.3], [1.11, 6.65, 13.05], [3.57, 9.02, 13.9], [-0.76, 5.11, 14.05], [-2.78, 3.44, 14.22], [0.17, 6.4, 14.34], [-0.35, 2.52, 14.45], [4.11, 7.69, 14.62], [-1.31, 3.78, 14.77], [1.11, 6.16, 15.63], [-1.33, 4.04, 16.37], [1.13, 6.42, 17.22], [4.11, 9.35, 17.37], [-0.35, 0.84, 17.54], [-2.26, 3.8, 17.66], [-0.35, 6.76, 17.77], [1.67, 5.08, 17.94], [3.57, 8.02, 18.09], [-1.33, 3.55, 18.95], [3.54, 8.28, 19.69], [-1.24, 3.84, 20.55], [1.82, 6.7, 20.8], [-0.28, 5.11, 20.88], [0.21, 1.21, 21.0], [-2.71, 4.15, 21.14], [-0.69, 2.52, 21.28], [1.21, 5.37, 21.47], [3.67, 8.08, 22.26], [1.27, 5.56, 23.06], [3.68, 8.16, 23.88], [-0.65, 4.2, 24.14], [-2.64, 2.5, 24.44], [0.43, 5.4, 24.44], [-0.32, 1.53, 24.24], [-0.52, 6.73, 24.52], [-1.1, 2.81, 24.8], [1.37, 5.06, 25.69], [-5.62, 8.23, 41.54], [-3.79, 9.94, 40.59], [1.69, 3.1, 38.44], [-3.79, 8.23, 38.41], [-5.62, 8.23, 36.26], [-3.79, 9.94, 35.38], [-5.62, 8.23, 33.38], [-3.79, 9.94, 32.5], [1.69, 3.14, 30.21], [-3.8, 8.25, 30.29], [-5.6, 8.18, 28.14], [-3.81, 9.87, 26.96], [-1.96, 11.65, 41.54], [-0.14, 13.36, 40.59], [5.34, 6.52, 38.44], [-0.14, 11.65, 38.41], [-1.96, 11.65, 36.26], [-0.13, 13.36, 35.38], [-1.96, 11.65, 33.38], [-0.13, 13.36, 32.5], [5.36, 6.48, 30.31], [-0.13, 11.65, 30.26], [-1.89, 11.71, 27.88], [-0.02, 13.45, 27.23], [1.69, 11.65, 41.54], [-3.79, 6.52, 40.59], [-5.62, 6.52, 38.44], [-3.79, 4.81, 38.41], [1.69, 11.65, 36.26], [-3.79, 6.52, 35.38], [1.69, 11.65, 33.38], [-3.79, 6.52, 32.5], [-5.61, 6.52, 30.31], [-3.8, 4.81, 30.3], [-5.59, 4.8, 28.09], [-3.77, 6.52, 27.14], [-1.96, 4.81, 41.54], [-0.14, 6.52, 40.59], [-1.97, 6.52, 38.44], [-0.14, 4.81, 38.41], [-1.96, 4.81, 36.26], [-0.13, 6.52, 35.38], [-1.96, 4.81, 33.38], [-0.13, 6.52, 32.5], [-1.97, 6.53, 30.35], [-0.12, 4.8, 30.25], [-2.04, 4.83, 28.18], [-0.27, 6.6, 27.37], [-1.96, 8.23, 41.54], [-0.14, 9.94, 40.59], [-1.97, 9.94, 38.44], [-0.14, 8.23, 38.41], [-1.96, 8.23, 36.26], [-0.13, 9.94, 35.38], [-1.96, 8.23, 33.38], [-0.13, 9.94, 32.5], [-1.96, 9.98, 30.28], [-0.14, 8.23, 30.33], [-1.96, 8.22, 28.18], [-0.06, 9.86, 27.26], [1.69, 8.23, 41.54], [3.52, 9.94, 40.59], [1.69, 9.94, 38.44], [3.52, 8.23, 38.41], [1.69, 8.23, 36.26], [3.52, 9.94, 35.38], [1.69, 8.23, 33.38], [3.52, 9.94, 32.5], [1.7, 9.95, 30.34], [3.52, 8.22, 30.34], [1.7, 8.22, 28.21], [3.56, 9.88, 27.32], [5.35, 8.23, 41.54], [-0.14, 3.1, 40.59], [-1.97, 3.1, 38.44], [-0.14, 1.39, 38.41], [5.35, 8.23, 36.26], [-0.13, 3.1, 35.38], [5.35, 8.23, 33.38], [-0.13, 3.1, 32.5], [-1.96, 3.09, 30.33], [-0.12, 1.4, 30.29], [5.3, 8.18, 28.21], [-0.47, 3.01, 26.9], [1.69, 4.81, 41.54], [3.52, 6.52, 40.59], [1.69, 6.52, 38.44], [3.52, 4.81, 38.41], [1.69, 4.81, 36.26], [3.52, 6.52, 35.38], [1.69, 4.81, 33.38], [3.52, 6.52, 32.5], [1.69, 6.48, 30.3], [3.52, 4.8, 30.22], [1.62, 4.91, 27.81], [3.49, 6.61, 27.27]], "largest_force_eV_per_A": 0.028}, "notes_on_the_results": {"warnings": ["The slab of SiO₂ carries a field, by which its levels are put 0.79 eV higher at the interface than in its middle. The values are less sure for that.", "Alone, the slab of SiO₂ has states deep in its gap, as a face that isn't fully reconstructed does. Its bare levels, the dipole and the work may therefore be far from a real surface's, and so may the line-up where the crystals hardly bond.", "ZrSiS has few states at its Fermi level, which its faces, strain or doping can therefore move, and it's calculated without spin–orbit coupling.", "The joined cell has rearranged, moving an atom of O in SiO₂ by 1.9 Å, and another search could end elsewhere.", "Alone, the slab of SiO₂ has rearranged, moving an atom of O by 1.9 Å. Its bare levels are that slab's, and the work is measured against it.", "The comparison with measurements had each search's own bare slabs and joined cell, so it doesn't test a work that is found this way."]}, "run_times": ["structure search with the learned potential PET-MAD and D3 (258 atoms): 585 s on 16 vCPUs (Intel Xeon).", "r²SCAN+rVV10 potentials and edges of a bulk crystal in our DFT code (9 atoms): 8 s on 16 vCPUs (AMD EPYC).", "HSE06 band edges of a bulk crystal in our DFT code (9 atoms): 16 s on 16 vCPUs (AMD EPYC).", "r²SCAN+rVV10 relaxation of a slab in our DFT code, 3 runs (96 to 258 atoms): 121 to 1,088 s each on 16 vCPUs (Intel Xeon).", "r²SCAN+rVV10 single point of a slab in our DFT code (258 atoms): 247 s on 60 vCPUs (AMD EPYC).", "r²SCAN+rVV10 single point of a slab in our DFT code, 2 runs (96 to 162 atoms): 196 to 259 s each on 16 vCPUs (Intel Xeon).", "r²SCAN+rVV10 single point of the table's slab in our DFT code (162 atoms): 170 s on 16 vCPUs (Intel Xeon).", "r²SCAN+rVV10 single point of a slab in our DFT code, 2 runs (258 atoms): 407 to 750 s each on 32 vCPUs (Intel Xeon).", "r²SCAN+rVV10 single point of a slab in our DFT code, 2 runs (96 to 162 atoms): 65 to 109 s each on 16 vCPUs (AMD EPYC, Intel Xeon).", "potentials and band edges of a bulk crystal in our DFT code, in r²SCAN+rVV10 (9 atoms): 6 s on 16 vCPUs (Intel Xeon).", "search of a film's placings with the learned potential PET-MAD and D3 (258 atoms): 209 s on 16 vCPUs (AMD EPYC).", "r²SCAN+rVV10 relaxation of a slab in our DFT code (258 atoms): 396 s on 32 vCPUs (Intel Xeon).", "HSE06 band edges of SiO₂, at listed points and over the zone, in our DFT code (9 atoms): 8 s on 16 vCPUs (AMD EPYC)."]}